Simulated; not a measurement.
{"material": "Pnma Sr₃SiO(100) on Ama2 Sr₂GeSe₄(010)", "family": "junctions of semiconductors and insulators", "design": {"substrate": "Sr2GeSe4", "film": "Sr3SiO", "fit": 1}, "method": "One abrupt interface between two stoichiometric slabs in vacuum, at 0 K, with the film strained to the substrate. Indices are on the axes of each space group's standard setting. Each crystal was relaxed beforehand in r²SCAN+rVV10 in VASP. The learned potential PET-MAD ranked its faces and endings, and with D3 chose the arrangement, and but for magnetic metals and some other magnets set the film's thinning and inner displacements and each slab's far face, which DFT holds as they are. r²SCAN+rVV10 in our DFT code (PAW, 480 eV, dipole correction) relaxed up to 6 Å on each side of the interface, and the same atoms of each slab alone, for up to three pairs of endings. The values are those of the pair with the highest work of separation less the cost of its two cuts, which is the potential's less what the bare slabs gain in DFT. Band edges are those of the unstrained bulk crystals in HSE06, plus any spin–orbit shift from r²SCAN in VASP, lined up by the atoms' potentials in each slab's middle, and followed to the interface along any field there.", "check_against_measurements": {"summary": "The valence offsets were compared with published measurements on 103 pairs, whatever face was measured, and the conduction offsets on 40, many of them derived from measured gaps. They were 0.91 and 0.93 eV off (root mean square). Half of the valence offsets were within 0.38 eV, but 19 missed by over 1 eV, and the worst by 3.9 eV. Sorted afterwards, those with a face that is said to be made neutral by a partly filled plane, or with a warning of a field, did no better than predicting no change, and those with a gap of over 6 eV were about 1.2 eV off. The work and the dipole are unchecked. About a fifth of the library was added after this comparison: most of its magnets, ordered alloys and semimetals, every crystal of over 24 atoms, and those with Pr, Nd or a noble gas.", "properties": {"valence offset": {"bar": "missed, with a mean error in a change of 0.92 eV, against a bar of 0.35 and 1.76 for predicting no change", "least_change_taken_as_resolved": "0.95 eV"}, "conduction offset": {"bar": "missed, with a mean error in a change of 0.70 eV, against a bar of 0.35 and 1.42 for predicting no change", "least_change_taken_as_resolved": "0.95 eV"}}}, "warnings": ["Nothing tests how far the two crystals would react in time, or whether this interface could be grown. Other faces, endings or oxygen contents can give very different values."], "caution": "Some of these results are doubtful; see the notes after them.", "substrate": {"formula": "Sr2GeSe4", "space_group": "Ama2", "lattice_lengths_A": [10.294, 10.559, 7.439], "face": "(010)", "cells_in_the_ending": 1, "outer_planes_before_relaxing": "Sr, Se₂ at 0.8 Å, SrSe₂ at 2.2 Å, Ge at 2.4 Å (the cut goes through a plane of Sr₂, and leaves it partly filled, with Sr)", "on_the_relaxed_bare_face": "each element's outermost atom lies at a depth of 0.0 Å for Sr, 0.1 Å for Se and 1.7 Å for Ge", "hse06_gap_eV": 2.63, "r2scan_rvv10_gap_without_spin_orbit_coupling_eV": 2.13, "spin_orbit_coupling_included": true, "bare_ionisation_energy_eV": 4.97, "bare_electron_affinity_eV": 2.34}, "film": {"formula": "Sr3SiO", "space_group": "Pnma", "lattice_lengths_A": [7.107, 10.057, 7.12], "face": "(100)", "cells_in_the_ending": 1, "outer_planes_before_relaxing": "Sr₂, Sr₂Si₂O₂ at 1.6 Å", "on_the_relaxed_bare_face": "each element's outermost atom lies at a depth of 0.0 Å for Sr, 1.3 Å for O and 1.4 Å for Si", "note": "The lattice lengths are the unstrained crystal's, and the bare levels the strained film's.", "hse06_gap_eV": 0.68, "r2scan_rvv10_gap_without_spin_orbit_coupling_eV": 0.47, "spin_orbit_coupling_included": true, "bare_ionisation_energy_eV": 2.22, "bare_electron_affinity_eV": 1.54}, "fit": "1 cell of Sr₃SiO(100) on 1 of Sr₂GeSe₄(010), with [001] along [001], in 76.6 Å² and 126 atoms; the film is strained by +4.5% and +2.4% in the plane and −1.7% along its normal", "values": {"valence_offset_eV": 2.4, "conduction_offset_eV": 0.45, "work_of_separation_J_per_m2": 1.13, "shortest_distance_across_A": 2.47, "interface_dipole_eV": -0.35, "alignment": "staggered (type II), with the lower conduction edge in Sr₂GeSe₄ and the higher valence edge in Sr₃SiO"}, "standard_errors": {"valence_offset_eV": 0.2, "conduction_offset_eV": 0.2, "interface_dipole_eV": 0.2}, "definitions": {"valence_offset_eV": "The film's valence edge less the substrate's.", "conduction_offset_eV": "The film's conduction edge less the substrate's.", "work_of_separation_J_per_m2": "The energy to part the interface into two relaxed slabs, with the film still strained.", "shortest_distance_across_A": "The shortest distance between an atom of the substrate and one of the film.", "interface_dipole_eV": "How far joining raises the film's levels against the substrate's, from where a common vacuum level puts them.", "standard_errors": "Rough allowances for tied endings, a field in a slab, charge in r²SCAN's bands or a semimetal's gap on the k-mesh. They aren't statistical, and leave out the method's own error."}, "search": ["the learned potential PET-MAD, with D3's dispersion, relaxed 32 placings, and has a work of separation of 1.22 J/m² for this one", "Sr₂GeSe₄ ends, before relaxing and in one cell of its face, in Sr, Se₂ at 0.8 Å, SrSe₂ at 2.2 Å, Ge at 2.4 Å (the cut goes through a plane of Sr₂, and leaves it partly filled, with Sr)", "Sr₃SiO ends, before relaxing and in one cell of its face, in Sr₂, Sr₂Si₂O₂ at 1.6 Å"], "other_endings": [], "bonding": "shortest distance across 2.47 Å (O–Sr, the film's atom first); contacts within 1.17 times their covalent radii and 0.7 Å of both atoms' shortest: O–Sr 1.3 per nm² at 2.47 Å, Si–Se 1.3 per nm² at 2.48 Å, Sr–Se 9.1 per nm² at 2.94–3.51 Å, Sr–Ge 2.6 per nm² at 3.58–3.64 Å", "structure": {"cell_A": [[7.439, 0.0, 0.0], [0.0, 10.294, 0.0], [0.0, 0.0, 57.6]], "symbols": "Sr Se Se Sr Se Se Ge Ge Se Se Sr Se Se Sr Sr Se Se Sr Se Se Ge Ge Se Se Sr Se Se Sr Sr Se Se Sr Se Se Ge Ge Se Se Sr Se Se Sr Sr Se Se Sr Se Se Ge Ge Se Se Sr Se Se Sr Sr Sr Si Sr O O Sr Si Sr Sr Sr Sr Si Sr O O Sr Si Sr Sr Sr Sr Si Sr O O Sr Si Sr Sr Sr Sr Si Sr O O Sr Si Sr Sr Sr Sr Si Sr O O Sr Si Sr Sr Sr Sr Si Sr O O Sr Si Sr Sr Sr Sr Si Sr O O Sr Si Sr Sr", "substrate_atoms": 56, "positions_from_the_learned_potential_A": [[0.29, 0.1, 6.56], [5.98, 2.56, 6.68], [1.19, 7.54, 6.64], [3.9, 7.48, 8.08], [2.71, 0.74, 8.23], [2.92, 4.49, 8.18], [4.27, 2.56, 8.27], [0.19, 7.57, 8.8], [6.2, 9.45, 8.9], [6.27, 5.71, 9.05], [0.46, 3.07, 9.21], [5.23, 2.41, 10.44], [1.92, 7.65, 10.44], [3.65, 10.26, 11.21], [3.89, 5.06, 11.25], [1.98, 2.57, 11.95], [5.12, 7.72, 12.01], [0.41, 7.72, 13.23], [6.37, 0.63, 13.51], [6.37, 4.52, 13.51], [0.28, 2.57, 13.59], [3.99, 7.72, 14.11], [2.66, 9.67, 14.19], [2.66, 5.77, 14.19], [4.13, 2.57, 14.47], [1.4, 2.57, 15.69], [5.7, 7.72, 15.75], [0.0, 0.0, 16.49], [0.0, 5.15, 16.49], [5.7, 2.57, 17.23], [1.4, 7.72, 17.29], [4.13, 7.72, 18.51], [2.66, 0.63, 18.79], [2.66, 4.52, 18.79], [3.99, 2.57, 18.87], [0.28, 7.72, 19.39], [6.37, 9.67, 19.47], [6.37, 5.77, 19.47], [0.41, 2.57, 19.75], [5.12, 2.57, 20.97], [1.98, 7.72, 21.03], [3.91, 10.04, 21.57], [3.74, 5.31, 21.66], [1.86, 2.59, 22.45], [5.53, 7.62, 22.55], [0.69, 8.08, 24.06], [6.75, 0.6, 24.66], [6.66, 4.45, 24.61], [0.69, 2.51, 24.51], [4.67, 7.78, 24.83], [3.19, 9.77, 24.58], [2.94, 5.95, 24.69], [4.45, 2.43, 24.0], [2.49, 2.58, 26.2], [0.24, 8.05, 27.5], [1.0, 5.12, 26.97], [0.49, 10.26, 51.04], [0.49, 5.28, 51.03], [6.8, 2.62, 49.64], [3.12, 7.77, 49.77], [2.55, 10.27, 49.71], [2.55, 5.26, 49.71], [2.55, 2.62, 49.58], [6.62, 7.77, 49.54], [4.93, 0.25, 48.42], [4.93, 4.99, 48.42], [1.16, 10.07, 47.7], [1.16, 5.47, 47.7], [2.78, 2.62, 46.34], [6.03, 7.77, 46.27], [6.45, 0.04, 46.27], [6.45, 5.2, 46.27], [6.83, 2.62, 46.27], [2.82, 7.77, 46.16], [4.41, 0.36, 44.73], [4.41, 4.88, 44.73], [0.69, 10.03, 44.38], [0.69, 5.5, 44.37], [6.47, 2.62, 42.9], [3.19, 7.77, 42.84], [2.75, 0.05, 42.8], [2.75, 5.19, 42.81], [2.31, 2.62, 42.77], [6.46, 7.77, 42.71], [4.8, 0.35, 41.24], [4.8, 4.89, 41.23], [1.08, 10.03, 40.88], [1.08, 5.5, 40.88], [2.74, 2.62, 39.4], [6.03, 7.77, 39.34], [6.47, 0.05, 39.31], [6.47, 5.19, 39.31], [6.91, 2.62, 39.28], [2.75, 7.77, 39.22], [4.41, 0.36, 37.74], [4.41, 4.88, 37.74], [0.69, 10.03, 37.39], [0.69, 5.5, 37.39], [6.47, 2.62, 35.91], [3.19, 7.77, 35.85], [2.75, 0.05, 35.82], [2.75, 5.19, 35.82], [2.31, 2.62, 35.79], [6.46, 7.77, 35.73], [4.8, 0.35, 34.25], [4.8, 4.89, 34.25], [1.08, 10.03, 33.9], [1.08, 5.5, 33.89], [2.7, 2.66, 32.53], [6.08, 7.79, 32.42], [6.48, 0.04, 32.37], [6.47, 5.21, 32.4], [6.89, 2.6, 32.33], [2.78, 7.73, 32.31], [4.39, 0.31, 30.87], [4.38, 4.97, 30.75], [0.49, 10.08, 30.01], [0.56, 5.44, 30.4], [6.32, 2.72, 29.11], [2.9, 7.87, 29.02], [2.86, 0.08, 29.05], [2.64, 5.18, 28.83], [2.34, 2.51, 29.14], [5.93, 7.66, 29.14], [4.78, 0.16, 27.26], [4.65, 4.97, 27.2]], "relaxed_positions_A": [[0.29, 0.1, 6.56], [5.98, 2.56, 6.68], [1.19, 7.54, 6.64], [3.9, 7.48, 8.08], [2.71, 0.74, 8.23], [2.92, 4.49, 8.18], [4.27, 2.56, 8.27], [0.19, 7.57, 8.8], [6.2, 9.45, 8.9], [6.27, 5.71, 9.05], [0.46, 3.07, 9.21], [5.23, 2.41, 10.44], [1.92, 7.65, 10.44], [3.65, 10.26, 11.21], [3.89, 5.06, 11.25], [1.98, 2.57, 11.95], [5.12, 7.72, 12.01], [0.41, 7.72, 13.23], [6.37, 0.63, 13.51], [6.37, 4.52, 13.51], [0.28, 2.57, 13.59], [3.99, 7.72, 14.11], [2.66, 9.67, 14.19], [2.66, 5.77, 14.19], [4.13, 2.57, 14.47], [1.4, 2.57, 15.69], [5.7, 7.72, 15.75], [0.0, 0.0, 16.49], [0.0, 5.15, 16.49], [5.7, 2.57, 17.23], [1.4, 7.72, 17.29], [4.13, 7.72, 18.51], [2.66, 0.63, 18.79], [2.66, 4.52, 18.79], [3.99, 2.57, 18.87], [0.28, 7.72, 19.39], [6.37, 9.67, 19.47], [6.37, 5.77, 19.47], [0.41, 2.57, 19.75], [5.12, 2.57, 20.97], [1.98, 7.72, 21.03], [3.9, 10.06, 21.66], [3.73, 5.31, 21.72], [1.87, 2.61, 22.43], [5.5, 7.63, 22.53], [0.63, 8.06, 24.15], [6.69, 0.61, 24.48], [6.62, 4.5, 24.53], [0.61, 2.54, 24.46], [4.61, 7.77, 24.82], [3.15, 9.76, 24.64], [2.91, 5.92, 24.68], [4.4, 2.48, 24.11], [2.34, 2.55, 26.2], [0.23, 8.11, 27.39], [0.9, 5.1, 27.02], [0.47, 10.24, 51.04], [0.47, 5.26, 51.04], [6.78, 2.61, 49.64], [3.1, 7.75, 49.78], [2.53, 10.26, 49.72], [2.53, 5.24, 49.72], [2.53, 2.61, 49.58], [6.6, 7.75, 49.54], [4.9, 0.23, 48.43], [4.91, 4.98, 48.43], [1.14, 10.05, 47.71], [1.14, 5.45, 47.71], [2.76, 2.6, 46.34], [6.01, 7.75, 46.27], [6.43, 0.02, 46.28], [6.43, 5.19, 46.27], [6.81, 2.61, 46.28], [2.8, 7.75, 46.17], [4.39, 0.34, 44.74], [4.39, 4.87, 44.73], [0.67, 10.02, 44.38], [0.67, 5.48, 44.38], [6.45, 2.6, 42.9], [3.17, 7.75, 42.84], [2.73, 0.03, 42.81], [2.73, 5.18, 42.81], [2.29, 2.6, 42.78], [6.44, 7.75, 42.72], [4.78, 0.34, 41.24], [4.78, 4.87, 41.24], [1.06, 10.02, 40.89], [1.06, 5.49, 40.89], [2.72, 2.6, 39.41], [6.01, 7.75, 39.35], [6.45, 0.03, 39.32], [6.45, 5.18, 39.32], [6.89, 2.6, 39.29], [2.73, 7.75, 39.23], [4.39, 0.34, 37.75], [4.39, 4.87, 37.75], [0.67, 10.02, 37.4], [0.67, 5.48, 37.39], [6.45, 2.6, 35.92], [3.17, 7.75, 35.86], [2.73, 0.03, 35.82], [2.73, 5.18, 35.83], [2.29, 2.6, 35.8], [6.44, 7.75, 35.73], [4.78, 0.34, 34.26], [4.78, 4.87, 34.25], [1.06, 10.02, 33.9], [1.06, 5.49, 33.9], [2.67, 2.67, 32.47], [6.09, 7.77, 32.42], [6.46, 0.03, 32.35], [6.45, 5.19, 32.37], [6.83, 2.57, 32.34], [2.77, 7.72, 32.27], [4.35, 0.25, 30.88], [4.39, 4.99, 30.75], [0.48, 10.08, 30.02], [0.61, 5.39, 30.46], [6.21, 2.71, 29.04], [2.86, 7.87, 28.96], [2.88, 0.05, 29.04], [2.61, 5.17, 28.8], [2.44, 2.48, 29.13], [5.94, 7.61, 29.08], [4.91, 0.06, 27.27], [4.61, 5.02, 27.2]], "largest_force_eV_per_A": 0.066}, "notes_on_the_results": {"warnings": ["Sr₂GeSe₄'s bare levels, and so the dipole, are those of its partly filled plane, and may be far from a real surface's. So may the line-up, where the crystals hardly bond.", "In r²SCAN's narrower gaps the two crystals' bands overlap, so charge that passes between them may make the offsets too small.", "The joined cell has rearranged, moving an atom of Se in Sr₂GeSe₄ by 2.3 Å, and another search could end elsewhere.", "The crystals have begun to react or mix, and the values include that. These atoms have lost at least half of their shortest bonds to their own crystal, and are bonded to the other: 1 Se of Sr₂GeSe₄ (from Ge to Si)."]}, "run_times": ["structure search with the learned potential PET-MAD and D3 (126 atoms): 310 s on 16 vCPUs (AMD EPYC).", "r²SCAN+rVV10 potentials and edges of a bulk crystal in our DFT code, 2 runs (14 to 20 atoms): 8 to 10 s each on 16 vCPUs (AMD EPYC).", "HSE06 band edges of a bulk crystal in our DFT code (14 atoms): 34 s on 16 vCPUs (AMD EPYC).", "HSE06 band edges of a bulk crystal in our DFT code (20 atoms): 11 s on 60 vCPUs (AMD EPYC).", "r²SCAN+rVV10 relaxation of a slab in our DFT code, 3 runs (56 to 126 atoms): 92 to 587 s each on 16 vCPUs (Intel Xeon).", "r²SCAN+rVV10 single point of a slab in our DFT code, 3 runs (56 to 126 atoms): 78 to 253 s each on 16 vCPUs (Intel Xeon)."]}